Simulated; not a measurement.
{"property": "wetting of a surface by a metal: the energies of its first pseudomorphic layers", "metal": "Ta", "substrate": "Rh(100)", "series": ["Whole layers on Rh(100), by the metal", "Whole layers of Ta, by the substrate"], "slab": "The slab was cut from the bulk crystal, and its lowest 2 atoms are held. Its cell has 9 atoms.", "method": "Plane-wave PAW DFT, with a dipole correction, a 18×18 k-mesh shifted off Γ and 0.15 eV of Gaussian smearing, from which the energies are extrapolated to none. r²SCAN+rVV10 (cutoff 450 eV) chose the structures. PBEsol (420 eV), rev-vdW-DF2 (420 eV) and RPBE (420 eV) relaxed those again wherever they give a value, with no wider search. Each of these has its own lattice constant. In the DFT code each final energy had a search for lower electronic states with collinear spins, which doesn't try every magnetic order. There is no spin–orbit, zero-point or thermal term, and no vibrations were calculated. The free atom is in each method's lowest state, which needn't be the real atom's.", "search": "Each layer has one atom in the face's smallest cell. It was relaxed from each deep hollow of the best stack so far. Each method then relaxed the best again from a shifted start with no symmetry, while the other places may be saddles. The buried layer began as the first, with its atom and the substrate's top one swapped. The face's smallest cell allows nothing with a longer period, such as a slightly denser or looser layer, a dislocation, a ripple, or an alloy or antiferromagnetic order within a layer, any of which could lie lower. The clean face is unreconstructed too, which favours wetting where the real one reconstructs.", "definitions": "A layer's energy is the best stack's with it less the best without it, for each atom, over the unstrained bulk metal. If the first is negative, a whole layer is lower than large islands on this bare surface, so the metal wets it in equilibrium. If it's positive, this pseudomorphic layer alone doesn't wet.", "known_errors": "This method missed our own mark against measurements. In r²SCAN+rVV10 the first layer's sign gave the observed growth in 29 of 35 pairs, and wrongly said 'wets' in 1 and 'does not wet' in 5, while guessing that metals alone are wetted gets 29. Most of the latter misses are cobalt's. Real growth needn't be in equilibrium, and no nitride or carbide was among those pairs. On twelve of their own faces, metals' layers, which should be zero, were within 0.04 eV of it (about 1% of their cohesive energies). The smallest cell can hold a layer that isn't stable. Growing a stack layer by layer can miss a lower one. ", "layers'_energies_over_the_bulk_metal_eV": {"layer 1": {"r²SCAN+rVV10": -0.08, "PBEsol": -0.09, "rev-vdW-DF2": -0.07, "RPBE": 0.03}, "layer 2": {"r²SCAN+rVV10": -0.12, "PBEsol": -0.11, "rev-vdW-DF2": -0.13, "RPBE": -0.11}, "layer 3": {"r²SCAN+rVV10": 0.27, "PBEsol": 0.28, "rev-vdW-DF2": 0.27, "RPBE": 0.26}}, "agreement_on_the_sign": {"layer 1": "too close to tell, as a value is within 0.04 eV of zero", "layer 2": "all 4 methods agree", "layer 3": "all 4 methods agree"}, "first_layer's_change_of_the_surface_energy_J_per_m2": {"r²SCAN+rVV10": -0.19, "PBEsol": -0.19, "rev-vdW-DF2": -0.15, "RPBE": 0.07}, "first_layer's_binding_against_free_atoms_eV": {"r²SCAN+rVV10": 8.39, "PBEsol": 9.02, "rev-vdW-DF2": 8.33, "RPBE": 7.44}, "first_layer_buried_under_the_substrate's_top_layer_over_lying_on_it_eV": {"r²SCAN+rVV10": -1.12, "PBEsol": -1.03, "rev-vdW-DF2": -1.08, "RPBE": -1.18}, "free_atom's_unpaired_electrons": {"r²SCAN+rVV10": 3.0, "PBEsol": 3.0, "rev-vdW-DF2": 3.0, "RPBE": 3.0}, "bulk_metal_cohesive_energy_eV": {"r²SCAN+rVV10": 8.31, "PBEsol": 8.93, "rev-vdW-DF2": 8.26, "RPBE": 7.48}, "in_r²SCAN+rVV10": {"surface_cell_ang": [[2.679, 0.0], [0.0, 2.679]], "bulk_metal": "bcc, with a = 3.294 Å", "principal_strains_of_the_layers_percent": {"against its own bcc (100)": [-18.7, -18.7], "against fcc (100) at the same volume per atom": [-8.7, -8.7]}, "clean_slab": {"work_function_eV": 5.19}, "with 1 layer": {"neighbours_beneath_from_the_first_layer_up": ["4 Rh at 2.75 Å, and straight above Rh at a depth of 3.93 Å"], "bader_charges_from_the_first_layer_up_e": [0.47], "Hirshfeld_moments_from_the_first_layer_up_muB": [0.0], "top_layer's_d_band_centre_within_-10_to_8_eV_of_the_Fermi_level_eV": 0.84, "work_function_eV": 5.07, "atoms_ang": ["Rh 0.000 0.000 2.000", "Rh 1.339 1.339 3.894", "Rh 0.000 0.000 5.781", "Rh 1.339 1.339 7.688", "Rh 0.000 0.000 9.575", "Rh 1.339 1.339 11.474", "Rh 0.000 0.000 13.374", "Rh 1.339 1.339 15.245", "Rh 0.000 0.000 17.183", "Ta 1.339 1.339 19.178"]}, "with 2 layers": {"neighbours_beneath_from_the_first_layer_up": ["4 Rh at 2.80 Å, and straight above Rh at a depth of 3.98 Å", "4 Ta at 2.97 Å, and straight above Rh at a depth of 4.35 Å"], "bader_charges_from_the_first_layer_up_e": [0.62, -0.12], "Hirshfeld_moments_from_the_first_layer_up_muB": [0.0, 0.0], "top_layer's_d_band_centre_within_-10_to_8_eV_of_the_Fermi_level_eV": 1.16, "work_function_eV": 5.16, "atoms_ang": ["Rh 0.000 0.000 2.000", "Rh 1.339 1.339 3.894", "Rh 0.000 0.000 5.781", "Rh 1.339 1.339 7.687", "Rh 0.000 0.000 9.575", "Rh 1.339 1.339 11.470", "Rh 0.000 0.000 13.375", "Rh 1.339 1.339 15.250", "Rh -0.001 -0.001 17.177", "Ta 1.338 1.338 19.235", "Ta 2.678 2.678 21.524"]}, "with 3 layers": {"neighbours_beneath_from_the_first_layer_up": ["4 Rh at 2.79 Å, and straight above Rh at a depth of 3.97 Å", "4 Ta at 3.07 Å, and straight above Rh at a depth of 4.46 Å", "4 Ta at 3.03 Å, and straight above Ta at a depth of 4.77 Å"], "bader_charges_from_the_first_layer_up_e": [0.49, 0.12, -0.11], "Hirshfeld_moments_from_the_first_layer_up_muB": [0.0, 0.0, 0.0], "top_layer's_d_band_centre_within_-10_to_8_eV_of_the_Fermi_level_eV": 1.14, "work_function_eV": 5.05, "atoms_ang": ["Rh 0.000 0.000 2.000", "Rh 1.339 1.339 3.894", "Rh 0.000 0.000 5.782", "Rh 1.339 1.339 7.689", "Rh 0.000 0.000 9.578", "Rh 1.339 1.339 11.474", "Rh 0.000 0.000 13.377", "Rh 1.339 1.339 15.253", "Rh 0.000 0.000 17.177", "Ta 1.339 1.339 19.228", "Ta 2.678 2.678 21.639", "Ta 4.018 4.018 24.001"]}, "with the buried layer": {"top_atoms_ang": ["Rh 0.000 0.000 13.349", "Rh 1.339 1.339 15.300", "Ta 0.000 0.000 17.295", "Rh 1.339 1.339 19.207"]}}, "run_times": ["r²SCAN+rVV10 relaxation of a bulk metal in the DFT code, 2 runs (1 atoms): 9 to 12 s each on 8 vCPUs (AMD EPYC).", "r²SCAN+rVV10 relaxation of a clean slab (9 atoms): 173 s on 16 vCPUs (AMD EPYC).", "r²SCAN+rVV10 relaxation of whole layers, with the search for lower states, in the DFT code, 4 runs (10 to 12 atoms): 116 to 286 s each on 8 vCPUs (AMD EPYC).", "r²SCAN+rVV10 relaxation of whole layers from a shifted start, with no symmetry, in the DFT code, 8 runs (10 to 12 atoms): 80 to 143 s each on 8 vCPUs (AMD EPYC).", "PBEsol relaxation of a bulk metal in the DFT code, 2 runs (1 atoms): 8 s each on 8 vCPUs (AMD EPYC).", "PBEsol relaxation of a clean slab (9 atoms): 12 s on 16 vCPUs (AMD EPYC).", "PBEsol relaxation of whole layers, with the search for lower states, in the DFT code, 4 runs (10 to 12 atoms): 49 to 99 s each on 8 vCPUs (AMD EPYC).", "PBEsol relaxation of whole layers from a shifted start, with no symmetry, in the DFT code, 4 runs (10 to 12 atoms): 44 to 104 s each on 8 vCPUs (AMD EPYC).", "rev-vdW-DF2 relaxation of a bulk metal in the DFT code, 2 runs (1 atoms): 8 to 11 s each on 8 vCPUs (AMD EPYC).", "rev-vdW-DF2 relaxation of a clean slab (9 atoms): 9 s on 16 vCPUs (AMD EPYC).", "rev-vdW-DF2 relaxation of whole layers, with the search for lower states, in the DFT code, 4 runs (10 to 12 atoms): 65 to 114 s each on 8 vCPUs (AMD EPYC).", "rev-vdW-DF2 relaxation of whole layers from a shifted start, with no symmetry, in the DFT code, 4 runs (10 to 12 atoms): 55 to 66 s each on 8 vCPUs (AMD EPYC).", "RPBE relaxation of a bulk metal in the DFT code, 2 runs (1 atoms): 8 to 9 s each on 8 vCPUs (AMD EPYC).", "RPBE relaxation of a clean slab (9 atoms): 9 s on 16 vCPUs (AMD EPYC).", "RPBE relaxation of whole layers, with the search for lower states, in the DFT code, 4 runs (10 to 12 atoms): 61 to 107 s each on 8 vCPUs (AMD EPYC).", "RPBE relaxation of whole layers from a shifted start, with no symmetry, in the DFT code, 4 runs (10 to 12 atoms): 45 to 79 s each on 8 vCPUs (AMD EPYC).", "r²SCAN+rVV10 single point of a clean slab, with the search for lower states, in the DFT code (9 atoms): 136 s on 16 vCPUs (AMD EPYC).", "r²SCAN+rVV10 states of a free atom in the DFT code (1 atoms): 49 s on 8 vCPUs (AMD EPYC).", "PBEsol single point of a clean slab, with the search for lower states, in the DFT code (9 atoms): 62 s on 16 vCPUs (AMD EPYC).", "PBEsol states of a free atom in the DFT code (1 atoms): 16 s on 8 vCPUs (AMD EPYC).", "rev-vdW-DF2 single point of a clean slab, with the search for lower states, in the DFT code (9 atoms): 45 s on 16 vCPUs (AMD EPYC).", "rev-vdW-DF2 states of a free atom in the DFT code (1 atoms): 31 s on 8 vCPUs (AMD EPYC).", "RPBE single point of a clean slab, with the search for lower states, in the DFT code (9 atoms): 43 s on 16 vCPUs (AMD EPYC).", "RPBE states of a free atom in the DFT code (1 atoms): 17 s on 8 vCPUs (AMD EPYC)."]}